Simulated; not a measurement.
{"subject": "A substitution in water: the Si–O bond of SiH₃–OH, attacked in water by water, helped by H₃PO₄, with 3 further water molecules", "context": "The molecule can be a dissolved product of etching. The etchant is met in hot phosphoric acid. Clusters and etchants are crossed systematically, so this needn't be a workable etch, and one step's rate isn't a film's etch rate.", "cluster_smiles": "[SiH3:1][OH:2]", "etchant_smiles": "[OH2:3].OP(O)(O)=O", "numbered_atoms": "1 is the centre, 2 leaves it, and 3 or an atom like it attacks. Protons on N, O, S and halogens are free to move, so the names are of the starting forms.", "total_charge": 0, "method": {"search": "A learned potential (OrbMol-v2), with a correction for the solvent that we fitted to DFT, searched at random for the complexes, intermediates and saddles, with protons passing directly or by way of the other molecules. It kept only paths on which the named etchant breaks the named bond, though a water may bind the centre too, and which leave the cluster's other bonds whole. So an attack by another of the molecules, on another bond or on a capping group may be faster. Most of that search ran on a quicker network that we taught to copy the potential, which then refined the lowest. All structures are closed shells, so no path by way of radicals, or of the solid's own electrons and holes, was searched.", "structures_and_vibrations": "B3LYP-D4 in PySCF, in a C-PCM continuum of water with SMD's radii (but at least 2 Å for metals), then converged the lowest candidates, followed each saddle downhill to both its ends by relaxations in short steps, and gave the vibrations, by differences of its forces. Its basis is def2-SVP on H to F, and def2-TZVP on heavier atoms without the main groups' f functions, with diffuse functions on N, chalcogens and halogens. Every structure, vibration and energy here is from DFT or beyond. ", "energies": "Final energies are single points by PySCF, in the def2-TZVPD basis with density fitting, in SMD's continuum of water at 25 °C, with SMD18's radii for Br and I and at least 2 Å for each metal. Elements past Kr have def2's scalar-relativistic core potentials, and there is no other relativity, no spin–orbit coupling and no counterpoise correction. The second continuum is C-PCM, with 1.2 times the van der Waals radii (1.32 Å for H, and at least 2.4 Å for metals) and no surface tensions. The values in a vacuum are on the same structures. There most ions with two or more negative charges don't bind their last electrons, which only the basis holds in.", "charges_and_bond_orders": "Charges, Wiberg's bond orders (both in intrinsic atomic orbitals) and frontier levels are ωB97M-V's in SMD. Atoms are numbered by their lines in that point's own structure, and angles are in degrees.", "free_energies": "A free energy adds to each method's energy the zero-point and thermal terms of a rigid rotor and harmonic oscillator, with Grimme's free-rotor entropy for soft modes, at 1 mol/L. Each state is the lowest arrangement that was found for it, with no symmetry number or entropy of conformers, so values are for one bond. Changes of conformer and of hydrogen bonds, the moves of protons away from an intermediate's centre or within the reactants' and products' complexes, and a metal's uptake of water are all taken to be fast.", "barriers_and_rates": "The barrier is the largest rise in free energy along the path, from the separate reactants, their complex, or any intermediate that is reached before that rise's top. B3LYP-D4, with estimated thermal terms, judges which minima off the path are so reached. But where such a minimum seemed deep enough to raise the barrier, and its way in lay within about 30 kJ/mol of that top, ωB97M-V at 25 °C settles it for all methods. Every method's barrier is along the path that is lowest by ωB97M-V, which needn't be its own lowest. Rates are Eyring's, with no tunnelling or recrossing. The continuum is that of pure water at 25 °C at every temperature, which is a rough stand-in for a hot or concentrated bath, and its own entropy is counted in the energy. Bringing molecules together costs a gas's entropy here, so a barrier from the separate reactants probably grows too fast with temperature, by roughly 15 kJ/mol in 100 K, and these rates give no reliable activation energy."}, "known_errors": "These calculations missed their check against measurements, in every method. On 31 measured rates of molecules in water, ωB97M-V's barriers are 13 kJ/mol (17%) off on average, which is over a hundredfold in rate. It orders 49 of 53 clearly different pairs of molecules' rates rightly, but its differences are about as far off as the measured ones are large. Against 19 etch rates of Si, Ge and their compounds, each taken as one site's barrier, it's 27 kJ/mol (30%) off, and orders only 16 of 21 clear pairs rightly, so it doesn't predict selectivities. Its 22 activation energies are 30 kJ/mol (51%) too low on average. No molecule tested an oxidation, fluoride's attack on Si, or any bond of Si or Ge but Si–O, and nothing tested HfO₂, ZrO₂, a low-k film or any III–V compound but AlN. For Si–O bonds, ωB97M-V's barriers are 13 kJ/mol (19%) too high on average for four methylsiloxanes with H₃O⁺ and OH⁻, but 30 (30%) too low against six etch rates of silica. Water's own path also runs in such a bath, so a barrier above water's doesn't mean that this etchant slows the step. In our own tests, three new searches in place of the one, with an earlier and less thorough way of following them up, moved 102 barriers by 4 kJ/mol (6%) on average, 13 of them by over 10, and by at most 26. Converging and vibrating the structures again in a triple-zeta basis on every atom moved 21 smaller cases' barriers by 1.2 kJ/mol (1.4%) on average, and by at most 4. The forces leave out the grid's response. Adding it, on a finer grid, moved 34 structures' free energies by 0.3 kJ/mol on average (0.4% of a typical barrier), and by at most 3.", "separate_reactants": {"about": "The zero of every level is the cluster alone at 1 mol/L, and the etchant together with its waters at 1 mol/L, each in the continuum.", "cluster": {"centre": "Si2", "centre's_charge": 1.05, "centre's_neighbours": [{"atoms": "Si2–O1", "group": "OH, which leaves", "length_ang": 1.662, "bond_order": 0.75, "charge": -0.92, "hydrogen_bonds_accepted": 0}, {"atoms": "Si2–H4", "group": "H", "length_ang": 1.485, "bond_order": 0.91, "charge": -0.19, "angle_from_the_leaving_atom": 111}, {"atoms": "Si2–H5", "group": "H", "length_ang": 1.485, "bond_order": 0.91, "charge": -0.19, "angle_from_the_leaving_atom": 111}, {"atoms": "Si2–H6", "group": "H", "length_ang": 1.479, "bond_order": 0.93, "charge": -0.17, "angle_from_the_leaving_atom": 105}], "highest_filled_eV": -11.033, "lowest_empty_eV": 0.998}, "etchant_with_its_waters": {"molecules": "H₃PO₄ + 4 H₂O", "highest_filled_eV": -11.133}}, "mechanism": "associative: the centre takes a new group, and the bond breaks afterwards", "lowest_path_found": [{"point": "the reactants' complex", "molecules": "H₃PO₄ + SiH₄O + 4 H₂O", "free_energy_at_25_C_kJ_per_mol": {"ωB97M-V": 17.9, "PBE0-D3(BJ)": 10.7, "r²SCAN-D4": 9.9, "LC-ωPBE-D3(BJ)": 16.8, "ωB97M-V in C-PCM": 15.8}, "energy_without_thermal_terms_by_ωB97M-V_kJ_per_mol": -33.0, "centre": "Si1", "centre's_charge": 1.04, "centre's_neighbours": [{"atoms": "Si1–O2", "group": "OH, which leaves", "length_ang": 1.662, "bond_order": 0.74, "charge": -0.88, "hydrogen_bonds_accepted": 2}, {"atoms": "Si1–H12", "group": "H", "length_ang": 1.484, "bond_order": 0.91, "charge": -0.18, "angle_from_the_leaving_atom": 111}, {"atoms": "Si1–H13", "group": "H", "length_ang": 1.484, "bond_order": 0.91, "charge": -0.18, "angle_from_the_leaving_atom": 111}, {"atoms": "Si1–H14", "group": "H", "length_ang": 1.479, "bond_order": 0.93, "charge": -0.17, "angle_from_the_leaving_atom": 106}]}, {"point": "saddle 1", "what": "Between the two ends of its descents, Si1–O9 forms and H19 moves from O6 to O2.", "unstable_mode_per_cm": "666i", "that_mode_mostly_changes": ["O6–H19", "O2–H19"], "free_energy_at_25_C_kJ_per_mol": {"ωB97M-V": 49.4, "PBE0-D3(BJ)": 46.1, "r²SCAN-D4": 45.4, "LC-ωPBE-D3(BJ)": 47.3, "ωB97M-V in C-PCM": 51.2}, "energy_without_thermal_terms_by_ωB97M-V_kJ_per_mol": 4.2, "note": "By ωB97M-V, with the thermal terms, it lies under a neighbouring minimum, and so is no barrier from that side.", "centre": "Si1", "centre's_charge": 0.98, "centre's_neighbours": [{"atoms": "Si1–O2", "group": "OH₂, which leaves", "length_ang": 1.765, "bond_order": 0.55, "charge": -0.8, "hydrogen_bonds_accepted": 0}, {"atoms": "Si1–O9", "group": "OH₂", "length_ang": 2.257, "bond_order": 0.23, "charge": -0.74, "hydrogen_bonds_accepted": 0, "angle_from_the_leaving_atom": 178}, {"atoms": "Si1–H12", "group": "H", "length_ang": 1.473, "bond_order": 0.93, "charge": -0.17, "angle_from_the_leaving_atom": 100}, {"atoms": "Si1–H13", "group": "H", "length_ang": 1.474, "bond_order": 0.92, "charge": -0.18, "angle_from_the_leaving_atom": 100}, {"atoms": "Si1–H14", "group": "H", "length_ang": 1.473, "bond_order": 0.93, "charge": -0.17, "angle_from_the_leaving_atom": 96}], "other_changing_bonds": [{"atoms": "O2–H19", "length_ang": 1.202, "bond_order": 0.42}, {"atoms": "O6–H19", "length_ang": 1.213, "bond_order": 0.42}]}, {"point": "intermediate 1", "what": "an adduct", "molecules": "H₂PO₄⁻ + SiH₇O₂⁺ + 3 H₂O", "free_energy_at_25_C_kJ_per_mol": {"ωB97M-V": 57.1, "PBE0-D3(BJ)": 53.5, "r²SCAN-D4": 54.7, "LC-ωPBE-D3(BJ)": 54.0, "ωB97M-V in C-PCM": 59.1}, "energy_without_thermal_terms_by_ωB97M-V_kJ_per_mol": 1.3, "centre": "Si1", "centre's_charge": 0.98, "centre's_neighbours": [{"atoms": "Si1–O2", "group": "OH₂, which leaves", "length_ang": 1.957, "bond_order": 0.38, "charge": -0.71, "hydrogen_bonds_accepted": 0}, {"atoms": "Si1–O9", "group": "OH₂", "length_ang": 1.91, "bond_order": 0.41, "charge": -0.72, "hydrogen_bonds_accepted": 0, "angle_from_the_leaving_atom": 175}, {"atoms": "Si1–H12", "group": "H", "length_ang": 1.469, "bond_order": 0.92, "charge": -0.17, "angle_from_the_leaving_atom": 87}, {"atoms": "Si1–H13", "group": "H", "length_ang": 1.472, "bond_order": 0.93, "charge": -0.17, "angle_from_the_leaving_atom": 89}, {"atoms": "Si1–H14", "group": "H", "length_ang": 1.474, "bond_order": 0.92, "charge": -0.18, "angle_from_the_leaving_atom": 92}]}, {"point": "saddle 2", "what": "Between the two ends of its descents, Si1–O2 breaks and H21 moves from O9 to O8.", "unstable_mode_per_cm": "593i", "that_mode_mostly_changes": ["O8–H21", "O9–H21"], "free_energy_at_25_C_kJ_per_mol": {"ωB97M-V": 51.7, "PBE0-D3(BJ)": 46.3, "r²SCAN-D4": 46.1, "LC-ωPBE-D3(BJ)": 47.9, "ωB97M-V in C-PCM": 49.0}, "energy_without_thermal_terms_by_ωB97M-V_kJ_per_mol": 3.1, "note": "By ωB97M-V, with the thermal terms, it lies under a neighbouring minimum, and so is no barrier from that side.", "centre": "Si1", "centre's_charge": 0.99, "centre's_neighbours": [{"atoms": "Si1–O2", "group": "OH₂, which leaves", "length_ang": 2.072, "bond_order": 0.32, "charge": -0.72, "hydrogen_bonds_accepted": 0}, {"atoms": "Si1–O9", "group": "OH₂", "length_ang": 1.82, "bond_order": 0.49, "charge": -0.78, "hydrogen_bonds_accepted": 0, "angle_from_the_leaving_atom": 179}, {"atoms": "Si1–H12", "group": "H", "length_ang": 1.472, "bond_order": 0.92, "charge": -0.18, "angle_from_the_leaving_atom": 87}, {"atoms": "Si1–H13", "group": "H", "length_ang": 1.474, "bond_order": 0.92, "charge": -0.17, "angle_from_the_leaving_atom": 85}, {"atoms": "Si1–H14", "group": "H", "length_ang": 1.474, "bond_order": 0.91, "charge": -0.18, "angle_from_the_leaving_atom": 83}], "other_changing_bonds": [{"atoms": "O8–H21", "length_ang": 1.221, "bond_order": 0.4}, {"atoms": "O9–H21", "length_ang": 1.19, "bond_order": 0.43}]}, {"point": "the products' complex", "molecules": "H₃PO₄ + SiH₄O + 4 H₂O", "free_energy_at_25_C_kJ_per_mol": {"ωB97M-V": 20.0, "PBE0-D3(BJ)": 13.7, "r²SCAN-D4": 14.2, "LC-ωPBE-D3(BJ)": 19.3, "ωB97M-V in C-PCM": 20.9}, "energy_without_thermal_terms_by_ωB97M-V_kJ_per_mol": -28.5, "centre": "Si1", "centre's_charge": 1.04, "centre's_neighbours": [{"atoms": "Si1–O2", "group": "OH₂, which leaves", "length_ang": 6.622, "bond_order": 0, "charge": -0.76, "hydrogen_bonds_accepted": 1}, {"atoms": "Si1–O10", "group": "OH", "length_ang": 1.664, "bond_order": 0.73, "charge": -0.89, "hydrogen_bonds_accepted": 1}, {"atoms": "Si1–H12", "group": "H", "length_ang": 1.479, "bond_order": 0.94, "charge": -0.16}, {"atoms": "Si1–H13", "group": "H", "length_ang": 1.485, "bond_order": 0.91, "charge": -0.19}, {"atoms": "Si1–H14", "group": "H", "length_ang": 1.483, "bond_order": 0.91, "charge": -0.18}], "imaginary_modes_counted_as_real_per_cm": ["15i"]}], "barrier": {"at_25_C_kJ_per_mol": {"ωB97M-V": 57.1, "PBE0-D3(BJ)": 53.5, "r²SCAN-D4": 54.7, "LC-ωPBE-D3(BJ)": 54.0, "ωB97M-V in C-PCM": 59.1}, "range_over_the_methods_kJ_per_mol": 5.6, "that_range_as_percent_of_ωB97M-V's_barrier": 10, "by_ωB97M-V_it_runs": "from the separate reactants to intermediate 1", "its_parts_by_ωB97M-V_kJ_per_mol": {"energy_in_a_vacuum": -8.0, "the_continuum": 9.3, "zero_point_energy": 11.0, "thermal_enthalpy": 0.1, "minus_T_times_entropy": 44.7}, "the_same_rise_by_the_structures'_B3LYP-D4_kJ_per_mol": 56.7}, "rates": [{"celsius": 25, "barrier_by_ωB97M-V_kJ_per_mol": 57.1, "log10_of_the_rate_per_second_with_1_mol_per_L_of_etchant": {"ωB97M-V": 2.8, "PBE0-D3(BJ)": 3.4, "r²SCAN-D4": 3.2, "LC-ωPBE-D3(BJ)": 3.3, "ωB97M-V in C-PCM": 2.4}, "log10_of_the_dilute_rate_constant_from_the_separate_reactants_by_ωB97M-V_L_per_mol_s": 2.8}, {"celsius": 80, "barrier_by_ωB97M-V_kJ_per_mol": 65.9, "log10_of_the_rate_per_second_with_1_mol_per_L_of_etchant": {"ωB97M-V": 3.1, "PBE0-D3(BJ)": 3.7, "r²SCAN-D4": 3.5, "LC-ωPBE-D3(BJ)": 3.6, "ωB97M-V in C-PCM": 2.8}}, {"celsius": 160, "barrier_by_ωB97M-V_kJ_per_mol": 78.5, "log10_of_the_rate_per_second_with_1_mol_per_L_of_etchant": {"ωB97M-V": 3.5, "PBE0-D3(BJ)": 3.9, "r²SCAN-D4": 3.8, "LC-ωPBE-D3(BJ)": 3.9, "ωB97M-V in C-PCM": 3.2}}], "other_saddles_or_held_points": {"about": "These are the structures' own B3LYP-D4 energies, with no thermal terms, above the reactants' complex. None is on the paths above.", "list": [{"between": ["the reactants' complex", "an adduct"], "is_a_saddle": false, "energy_kJ_per_mol": 55.6, "changing_bonds_ang": ["Si–O 3.37"]}]}, "starts_in_the_search": 10132, "series": ["Si–OH, with H or SiH₃ on the centre, in which what changes is the number of SiH₃ groups on the centre", "Si–OH, with H or GeH₃ on the centre, in which what changes is the number of GeH₃ groups on the centre", "SiH₃–OH with each etchant"], "structures_ang": {"the separate cluster": ["O 1.187 0.352 0.331", "Si -0.380 0.057 -0.139", "H 1.720 -0.392 0.653", "H -0.431 -0.914 -1.261", "H -1.188 -0.471 0.990", "H -0.908 1.368 -0.574"], "the reactants' complex": ["Si 2.591 -1.740 1.417", "O 1.498 -1.353 0.227", "O -0.114 -2.907 -1.427", "O -2.044 -1.189 -1.211", "P -1.533 0.195 -0.682", "O -2.857 0.990 -0.498", "O -0.759 0.927 -1.839", "O -0.692 0.072 0.555", "O 1.698 0.129 -2.108", "O -0.292 2.426 1.919", "O -2.592 3.217 0.722", "H 1.940 -2.538 2.486", "H 3.171 -0.512 2.014", "H 3.651 -2.537 0.760", "H 0.691 -0.802 0.451", "H 0.564 -2.504 -0.838", "H -0.319 -3.769 -1.032", "H -1.318 -1.902 -1.307", "H -2.768 1.909 -0.035", "H 0.216 0.649 -1.955", "H 1.814 -0.423 -1.300", "H 2.343 0.849 -2.021", "H -0.360 1.534 1.502", "H -0.374 2.270 2.872", "H -1.743 3.059 1.215", "H -2.410 3.951 0.115"], "saddle 1": ["Si -1.826 0.656 0.365", "O -0.613 1.899 0.681", "O 0.727 2.031 2.973", "O 3.703 0.850 -0.919", "P 2.488 0.799 0.120", "O 1.448 1.697 -0.558", "O 1.956 -0.694 0.141", "O 2.906 1.160 1.506", "O -3.331 -0.965 -0.085", "O -1.846 -2.855 -1.299", "O 0.491 -1.437 -1.953", "H -3.010 1.298 0.963", "H -1.235 -0.477 1.099", "H -1.692 0.686 -1.101", "H -0.262 1.978 1.618", "H 0.489 1.360 3.631", "H 1.557 1.697 2.551", "H 4.498 0.369 -0.632", "H 0.397 1.823 0.034", "H 1.436 -0.975 -0.669", "H -2.848 -1.705 -0.549", "H -4.038 -0.694 -0.692", "H -0.999 -2.404 -1.521", "H -1.600 -3.563 -0.684", "H 0.182 -0.629 -2.397", "H 1.021 -1.902 -2.621"], "intermediate 1": ["Si 1.019 2.267 -0.174", "O 0.550 2.629 1.691", "O -1.989 -0.964 1.254", "O -0.574 -2.499 -2.863", "P -0.326 -1.142 -2.029", "O -1.638 -0.832 -1.374", "O 0.801 -1.484 -0.961", "O 0.273 -0.108 -2.953", "O 1.312 1.979 -2.039", "O -0.646 0.706 2.908", "O 0.025 -2.798 1.188", "H -0.378 1.858 -0.369", "H 1.454 3.668 -0.300", "H 2.023 1.267 0.231", "H 0.092 1.862 2.196", "H -1.913 -0.870 0.262", "H -2.924 -1.137 1.443", "H 0.193 -2.784 -3.389", "H -0.013 0.122 3.354", "H 0.507 -2.037 -0.172", "H 0.904 1.100 -2.442", "H 2.218 2.076 -2.378", "H -1.149 0.119 2.284", "H 1.255 2.972 2.266", "H -0.793 -2.269 1.356", "H -0.283 -3.700 1.009"], "saddle 2": ["Si 0.991 2.272 -0.187", "O 0.449 2.748 1.756", "O -1.821 -1.064 1.310", "O -0.605 -2.362 -3.009", "P -0.267 -1.123 -2.051", "O -1.531 -0.788 -1.332", "O 0.889 -1.584 -1.079", "O 0.351 -0.034 -2.929", "O 1.441 1.853 -1.899", "O -0.620 0.703 2.998", "O 0.190 -2.883 1.070", "H -0.439 2.048 -0.460", "H 1.541 3.639 -0.229", "H 1.773 1.209 0.472", "H -0.158 3.501 1.849", "H -1.775 -0.915 0.326", "H -2.741 -1.296 1.507", "H 0.137 -2.660 -3.563", "H 0.064 0.181 3.444", "H 0.612 -2.138 -0.275", "H 0.919 0.915 -2.412", "H 2.385 1.861 -2.129", "H -1.061 0.075 2.371", "H 0.023 1.976 2.252", "H -0.613 -2.352 1.299", "H -0.135 -3.781 0.899"], "the products' complex": ["Si 1.787 -1.993 2.536", "O -2.398 -0.488 -2.369", "O -4.167 1.203 -1.210", "O -1.987 2.281 0.059", "P -0.772 1.429 0.089", "O 0.496 2.271 0.437", "O -0.956 0.290 1.162", "O -0.425 0.728 -1.283", "O 2.845 1.229 0.342", "O 0.854 -1.613 1.212", "O 1.878 -0.876 -1.129", "H 0.869 -1.991 3.696", "H 2.857 -0.981 2.726", "H 2.408 -3.330 2.370", "H -3.150 0.055 -2.009", "H -3.440 1.676 -0.735", "H -4.547 1.859 -1.814", "H -1.197 0.199 -1.715", "H 2.710 0.417 -0.198", "H -0.255 -0.434 1.191", "H -2.532 -1.383 -2.019", "H 1.419 1.823 0.426", "H 1.296 -1.478 0.329", "H 1.091 -0.376 -1.435", "H 3.150 0.917 1.208", "H 2.167 -1.433 -1.867"]}, "run_times": ["search by a learned potential (OrbMol-v2) plus a model of solvation (26 atoms): 774 s on 32 vCPUs (AMD EPYC).", "convergence of saddles, with the descents to their ends, by B3LYP-D4 in C-PCM water, in PySCF, 6 runs (26 atoms): 223 to 971 s each on 8 vCPUs (AMD EPYC, Intel Xeon).", "relaxation of the lowest candidates by B3LYP-D4 in C-PCM water, in PySCF, 5 runs (20 to 26 atoms): 66 to 495 s each on 8 vCPUs (AMD EPYC, Intel Xeon).", "vibrations by B3LYP-D4 in C-PCM water, in PySCF, 6 runs (20 to 26 atoms): 343 to 1,012 s each on 16 vCPUs (AMD EPYC, Intel Xeon).", "def2-TZVPD single points in PySCF, in four functionals in SMD water, and in ωB97M-V also in C-PCM and a vacuum, 10 runs (3 to 26 atoms): 18 to 1,092 s each on 4 vCPUs (AMD EPYC, Intel Xeon).", "search by a learned potential (OrbMol-v2) plus a model of solvation, 2 runs (3 to 6 atoms): 10 to 18 s each on 4 vCPUs (AMD EPYC).", "relaxation of the lowest candidates by B3LYP-D4 in C-PCM water, in PySCF, 2 runs (3 to 6 atoms): 17 s each on 4 vCPUs (AMD EPYC).", "vibrations by B3LYP-D4 in C-PCM water, in PySCF, 2 runs (3 to 6 atoms): 7 to 21 s each on 4 vCPUs (AMD EPYC).", "search by a learned potential (OrbMol-v2) plus a model of solvation (20 atoms): 636 s on 16 vCPUs (Intel Xeon)."]}